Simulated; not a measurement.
{"formula": "Pt5Si", "space_group": "C2/m", "property": "orbital make-up of the electronic states", "method": {"name": "r²SCAN, with Löwdin's projections of the states", "program": "our DFT code", "known_error": "In our tests on 61 crystals, our DFT code and VASP agreed within 0.05 eV on a centre and 1 point on a share nine times in ten, but another choice of orbitals often changes a share by 10 to 60% of itself, and typically moves a centre by 0.1 eV, or by 0.3 for an early metal's d and 0.7 for a metal's p."}, "notes": ["Our DFT code projects the states on free atoms' orbitals, made orthogonal by Löwdin's method, and our own script averages over energy, so counts and shares are approximate.", "A shell's centre is the mean energy of the middle 80% of its filled states, over all its element's atoms, and its marks are the means around their 10% and 90% points. Its count includes its share of the bonds, so a formally empty shell has one too.", "Energies are from the Fermi level, and states are counted down to −12 eV, or −17 for Si 3p. A shell may have gaps between its marks, so its centre is a mean and needn't be a level. Weight in a distant band can pull a mark far out, and the centre too.", "Densities of states are of both spins, and are converged to about 5%, except beside narrow peaks and in dips. Those at the Fermi level are averaged over about 0.1 eV, so beside a steep edge they take in its tail.", "The rest of the states lies in shells that aren't named, such as most elements' outer s, or in no orbital, as between the atoms. Most metals' empty p shells aren't projected on, so their neighbours' counts and shares take in part of that weight.", "These states are calculated without spin–orbit coupling, which would split Pt 5d."], "caution": "The crystal's structure or ground state is in some doubt; see the notes after the results.", "values": {"filled_shells": {"Pt 5d": {"electrons_per_atom": 9.0, "centre_eV": -3.49, "lower_mark_eV": -6.1, "upper_mark_eV": -1.0}, "Si 3p": {"electrons_per_atom": 2.7, "centre_eV": -5.6, "lower_mark_eV": -7.8, "upper_mark_eV": -1.9}}, "states_at_the_fermi_level_per_eV_per_atom": 0.68, "mean_states_per_eV_per_atom_in_ranges_from_the_fermi_level": {"−1.5 to 0 eV": 0.97, "−0.3 to 0 eV": 0.75, "0 to 0.3 eV": 0.71, "0 to 1.5 eV": 0.41}, "shares_at_the_fermi_level_percent": {"Pt 5d": 84, "Si 3p": 4, "the rest": 12}, "states_at_the_fermi_level_per_eV_per_atom_of_its_element": {"Pt 5d": 0.69, "Si 3p": 0.15}}, "structure": {"cell": {"a": 9.167, "b": 3.965, "c": 5.61, "beta": 116.76}, "sites": [["Pt", "2a", 0, 0, 0], ["Pt", "4i", 0.3848, 0, 0.2189], ["Pt", "4i", 0.2902, 0, 0.6848], ["Si", "2c", 0, 0, 0.5]], "relaxed_in": "r²SCAN", "starting_structure": "a guess, made by putting other elements into a known structure and scaling its cell"}, "ground_state": {"method": "r²SCAN", "program": "our DFT code", "energy_above_hull_meV_per_atom": 123, "magnetic_order": "none"}, "notes_on_the_results": {"notes": ["Within 1.5 eV of the Fermi level the density of states, per eV and atom and averaged over about 0.1 eV, is highest (1.30) at the lower end of that range. Within 1.5 eV of the Fermi level it is lowest (0.24) at +1.40 eV.", "The remaining notes are on the crystal's structure and ground state.", "The crystal's relaxation moved far from the starting structure."]}, "run_times": {"this_property": ["Our DFT code, r²SCAN single point with density of states (6 atoms, 700 k-points, 4,212-point k-mesh for the density of states): 22 s on 16 vCPUs (AMD EPYC)."]}}